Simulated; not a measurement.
{"series": "The 180° wall on (10-10), the zigzag inversion boundary IDB*, in ZnO alloyed with Cd, in arrangement 1", "what_changes": "the share of its Zn that is replaced", "about": "These values are gathered from the members' own records, and the series may have further members that aren't given here. A pair of members is compared in the methods that have both. The methods disagree on it if two put it in opposite orders, each by more than any stated margin, and it's otherwise too close to tell if one is within that margin. Signs are counted likewise. A percentage is null where the mean size is within the margin. Agreement between methods doesn't show that they're right.", "quantities": [{"quantity": "the wall's energy, in mJ/m²", "methods_and_checks": ["Plane-wave PAW DFT at 0 K in the DFT code. The structures are r²SCAN+rVV10's, and the other methods are single points on those, scaled to their own lattices. No directly measured wall energy was found to check these against."], "members": [{"member": "8.3%", "r²SCAN+rVV10": 165.0, "r²SCAN": 149.0, "PBEsol": 145.0, "LDA": 168.0, "HSE06": 130.0}, {"member": "16.7%", "r²SCAN+rVV10": 165.0, "r²SCAN": 149.0, "PBEsol": 144.0, "LDA": 167.0, "HSE06": 129.0}, {"member": "25.0%", "r²SCAN+rVV10": 150.0, "r²SCAN": 135.0, "PBEsol": 132.0, "LDA": 153.0, "HSE06": 118.0}], "agreement": {"margin": 10.0, "all methods": {"on_each_member's_sign": {"agree": 3, "disagree": 0}, "on_each_pair's_order": {"agree": 2, "disagree": 0, "too_close_to_tell": 1}}, "r²SCAN against r²SCAN+rVV10": {"on_each_member's_sign": {"agree": 3, "disagree": 0}, "on_each_pair's_order": {"agree": 2, "disagree": 0, "too_close_to_tell": 1}, "mean_difference": -15.7, "mean_absolute_difference_as_percent_of_the_mean_size": 9.8, "mean_absolute_difference_in_changes_between_members_as_percent_of_their_mean_size": null}, "PBEsol against r²SCAN+rVV10": {"on_each_member's_sign": {"agree": 3, "disagree": 0}, "on_each_pair's_order": {"agree": 2, "disagree": 0, "too_close_to_tell": 1}, "mean_difference": -19.7, "mean_absolute_difference_as_percent_of_the_mean_size": 12.3, "mean_absolute_difference_in_changes_between_members_as_percent_of_their_mean_size": null}, "LDA against r²SCAN+rVV10": {"on_each_member's_sign": {"agree": 3, "disagree": 0}, "on_each_pair's_order": {"agree": 2, "disagree": 0, "too_close_to_tell": 1}, "mean_difference": 2.67, "mean_absolute_difference_as_percent_of_the_mean_size": 1.7, "mean_absolute_difference_in_changes_between_members_as_percent_of_their_mean_size": null}, "HSE06 against r²SCAN+rVV10": {"on_each_member's_sign": {"agree": 3, "disagree": 0}, "on_each_pair's_order": {"agree": 2, "disagree": 0, "too_close_to_tell": 1}, "mean_difference": -34.3, "mean_absolute_difference_as_percent_of_the_mean_size": 21.5, "mean_absolute_difference_in_changes_between_members_as_percent_of_their_mean_size": null}}}, {"quantity": "the mean barrier to one step of the wall, in mJ/m²", "methods_and_checks": ["Plane-wave PAW DFT at 0 K in the DFT code. The structures are r²SCAN+rVV10's, and the other methods are single points on those, scaled to their own lattices. These barriers are for a periodic cell, and none has been checked against a measurement. In AlN eight defects' effects on one changed by 100% of their mean size, on average, in a cell of twice the area. The wall was held flat, so that all the rows of atoms in one plane reverse together. A wall that moves row by row meets lower barriers."], "members": [{"member": "8.3%", "r²SCAN+rVV10": 246.0, "r²SCAN": 242.0, "PBEsol": 238.0, "LDA": 264.0, "HSE06": 241.0}, {"member": "16.7%", "r²SCAN+rVV10": 237.0, "r²SCAN": 232.0, "PBEsol": 227.0, "LDA": 252.0, "HSE06": 233.0}, {"member": "25.0%", "r²SCAN+rVV10": 219.0, "r²SCAN": 214.0, "PBEsol": 210.0, "LDA": 233.0, "HSE06": 213.0}], "agreement": {"margin": 10.0, "all methods": {"on_each_member's_sign": {"agree": 3, "disagree": 0}, "on_each_pair's_order": {"agree": 2, "disagree": 0, "too_close_to_tell": 1}}, "r²SCAN against r²SCAN+rVV10": {"on_each_member's_sign": {"agree": 3, "disagree": 0}, "on_each_pair's_order": {"agree": 2, "disagree": 0, "too_close_to_tell": 1}, "mean_difference": -4.67, "mean_absolute_difference_as_percent_of_the_mean_size": 2.0, "mean_absolute_difference_in_changes_between_members_as_percent_of_their_mean_size": 3.7}, "PBEsol against r²SCAN+rVV10": {"on_each_member's_sign": {"agree": 3, "disagree": 0}, "on_each_pair's_order": {"agree": 2, "disagree": 0, "too_close_to_tell": 1}, "mean_difference": -9.0, "mean_absolute_difference_as_percent_of_the_mean_size": 3.8, "mean_absolute_difference_in_changes_between_members_as_percent_of_their_mean_size": 7.4}, "LDA against r²SCAN+rVV10": {"on_each_member's_sign": {"agree": 3, "disagree": 0}, "on_each_pair's_order": {"agree": 2, "disagree": 0, "too_close_to_tell": 1}, "mean_difference": 15.7, "mean_absolute_difference_as_percent_of_the_mean_size": 6.7, "mean_absolute_difference_in_changes_between_members_as_percent_of_their_mean_size": 14.8}, "HSE06 against r²SCAN+rVV10": {"on_each_member's_sign": {"agree": 3, "disagree": 0}, "on_each_pair's_order": {"agree": 2, "disagree": 0, "too_close_to_tell": 1}, "mean_difference": -5.0, "mean_absolute_difference_as_percent_of_the_mean_size": 2.1, "mean_absolute_difference_in_changes_between_members_as_percent_of_their_mean_size": 7.4}}}]}